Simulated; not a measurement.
{"formula": "Ag2ZnGeSe4", "space_group": "I-4", "property": "surface energy and band edges", "of": {"face": "(1 1 0)", "terminations": ["Se, with AgGe at 0.11 Å beneath it as cut", "Se, with AgZn at 0.17 Å beneath it as cut"]}, "method": {"name": "r²SCAN on a slab", "program": "dft"}, "notes": ["The cut breaks 4.3 Ag–Se (2.63 to 2.67 Å), 2.1 Ge–Se (2.38 Å) and 2.1 Zn–Se (2.45 Å) bonds per nm², for the two new faces together.", "The slab's two sides differ, so its energy and stress are their means, and any pair of numbers is in the order of the terminations.", "The slab is bare and stoichiometric. A learned potential (PET-OMat) chose its cut.", "The remaining notes are on the crystal's structure and ground state.", "r²SCAN puts Cu's and Ag's filled d levels too high, so such a compound's gap is typically 0.6 to 1.1 eV too narrow, and can close."], "caution": "Some of these results are doubtful; see the notes after them.", "structure": {"cell": {"a": 6.005, "c": 11.012}, "sites": [["Ag", "2a", 0, 0, 0], ["Ag", "2c", 0, 0.5, 0.25], ["Zn", "2b", 0, 0, 0.5], ["Ge", "2d", 0, 0.5, 0.75], ["Se", "8g", 0.2171, 0.2576, 0.6261]], "relaxed_in": "r²SCAN", "starting_structure": "a guess, made by putting other elements into another crystal's structure, and relaxing or resizing it with learned potentials", "slab": {"atoms": 40, "thickness_A": 21.2, "surface_cell": {"a": 6.95, "b": 6.95, "gamma": 104.7}}}, "values": {"mean_surface_energy_J_per_m2": null, "ionisation_energy_eV": null, "electron_affinity_eV": null}, "ground_state": {"method": "r²SCAN", "program": "dft", "energy_above_hull_meV_per_atom": 0, "magnetic_order": "none"}, "notes_on_the_results": {"notes": ["As cut, the slab has an electric field inside, from a polar cut or from charge that passes between its sides, and it wasn't relaxed. Another termination of this face needn't have one. Such a field tilts a slab's levels, and makes its energy depend on its thickness. So its figures are unreliable, and none is given as a value."], "on_the_method": {"known_error": "None applies, since it gives no value."}}, "run_times": {"this_property": ["The learned potential PET-OMat, first guess at the structure, which DFT may not use (8 atoms): 11 s on 4 vCPUs (Intel Xeon).", "The learned potential PET-OMat, screening and relaxations of candidate slabs, 5 runs (at most 128 atoms): from 45 s (1 face) to 4.0 min (14 faces) on 16 vCPUs (Intel Xeon), summing to 7.4 min.", "r²SCAN single point, 28 runs: from 26 s (16 atoms, 99 k-points) to 8.6 min (96 atoms, 25 k-points, cell with vacuum) on 16 vCPUs (AMD EPYC), summing to 58 min.", "r²SCAN single point, 6 runs: from 26 s (8 atoms, 200 k-points) to 36 s (8 atoms, 175 k-points) on 4 vCPUs (AMD EPYC), summing to 3.2 min.", "r²SCAN relaxation in a fixed cell, 3 runs (cell with vacuum): from 77 s (32 atoms, 12 k-points, 7 steps) to 3.1 min (48 atoms, 12 k-points, 10 steps) on 16 vCPUs (AMD EPYC), summing to 5.9 min.", "r²SCAN single point with band energies (48 atoms, 20 k-points, bands at 20 k-points, cell with vacuum): 2.5 min on 16 vCPUs (AMD EPYC).", "r²SCAN single point with band energies, 2 runs (8 atoms, bands at 1 k-point): 9 s (75 k-points) and 10 s (5×5×5 k-mesh) on 4 vCPUs (AMD EPYC).", "HSE06 single point with band energies (8 atoms, 75 k-points, bands at 2 k-points): 37 s on 16 vCPUs (AMD EPYC).", "Together these used 20 vCPU-hours.", "These runs were for 9 cuts of its faces together."]}}